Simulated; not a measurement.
{"formula": "Zn18Al11", "space_group": "Cm", "property": "relaxed structure and formation energy", "method": {"name": "r²SCAN", "program": "dft", "known_error": "On alloys and other crystals with few anions or none in our tests, it missed measured formation enthalpies by 0.05 eV per atom and volumes by 1.5% on average. Its competing phases and elements may have used any of our builds. Put on one zero, their energies agreed within 0.13 meV per atom in nine of ten, but about one magnetic run in fifty ended in another state."}, "notes": ["A learned potential took the relaxation's first steps, and DFT finished it. No distortion of lower symmetry was looked for, except any that an order of spins or orbitals brings, so the crystal may be unstable against one.", "The hull is built from a list of measured and predicted phases of these elements, in the same method. Most of those were relaxed by a learned potential and then loosely by DFT, which in a few left the potential's cell as it was.", "The states at the Fermi level are averaged over about 0.1 eV.", "A label such as Zn1 counts that element's sites, in the structure's order.", "The formation energy is relative to hcp Zn and fcc Al.", "Our list of phases has no other structure of this formula, so none was compared."], "caution": "Some of these results are doubtful; see the notes after them.", "structure": {"cell": {"a": 9.784, "b": 13.57, "c": 8.385, "beta": 124.51}, "sites": [["Zn", "2a", 0, 0, 0], ["Zn", "2a", 0.0751, 0, 0.3634], ["Zn", "2a", 0.3155, 0, 0.03], ["Zn", "2a", 0.3736, 0, 0.6752], ["Zn", "2a", 0.5957, 0, 0.5789], ["Zn", "2a", 0.6155, 0, 0.111], ["Zn", "4b", 0.0238, 0.2917, 0.6118], ["Zn", "4b", 0.068, 0.3621, 0.3027], ["Zn", "4b", 0.2146, 0.2118, 0.005], ["Zn", "4b", 0.3538, 0.3507, 0.7311], ["Zn", "4b", 0.3616, 0.3532, 0.3088], ["Zn", "4b", 0.4313, 0.1578, 0.8974], ["Al", "2a", 0.8153, 0, 0.4937], ["Al", "4b", 0.0069, 0.1877, 0.119], ["Al", "4b", 0.1038, 0.0981, 0.6977], ["Al", "4b", 0.2082, 0.1948, 0.5069], ["Al", "4b", 0.2077, 0.4032, 0.9193], ["Al", "4b", 0.3044, 0.0983, 0.3079]], "relaxed_in": "r²SCAN", "before_relaxation": {"source": "a guess, made by putting other elements into another crystal's structure, and relaxing or resizing it with learned potentials", "space_group": "Cm", "cell": {"a": 9.591, "b": 13.77, "c": 8.412, "beta": 124.51}, "sites": [["Zn", "2a", 0, 0, 0], ["Zn", "2a", 0.0098, 0, 0.3302], ["Zn", "2a", 0.309, 0, 0.0493], ["Zn", "2a", 0.3288, 0, 0.6482], ["Zn", "2a", 0.5866, 0, 0.5994], ["Zn", "2a", 0.6102, 0, 0.1248], ["Zn", "4b", 0.0227, 0.2924, 0.6345], ["Zn", "4b", 0.0566, 0.3656, 0.3125], ["Zn", "4b", 0.2107, 0.2105, 0.0154], ["Zn", "4b", 0.3414, 0.3493, 0.7412], ["Zn", "4b", 0.3451, 0.3373, 0.3309], ["Zn", "4b", 0.425, 0.1543, 0.9055], ["Al", "2a", 0.8051, 0, 0.5059], ["Al", "4b", 0.0014, 0.1931, 0.1306], ["Al", "4b", 0.0973, 0.0973, 0.7131], ["Al", "4b", 0.1983, 0.1967, 0.5183], ["Al", "4b", 0.2067, 0.4037, 0.9388], ["Al", "4b", 0.296, 0.0975, 0.3244]]}}, "values": {"formation_energy_eV_per_atom": 0.103, "energy_above_hull_meV_per_atom": 103, "cohesive_energy_eV_per_atom": 2.17, "band_gap_eV": 0.0, "states_at_fermi_level_per_eV_per_atom": 0.29, "unenhanced_sommerfeld_coefficient_mJ_per_K2_per_mol_of_atoms": 0.68, "density_g_per_cm3": 5.34, "volume_Å3_per_atom": 15.81, "magnetic_order": "none", "dimensions_of_bonding": 3, "is_polar": true, "nearest_neighbours_Å": {"Zn–Zn": 2.59, "Zn–Al": 2.6}, "neighbours": {"Zn1": "4 Zn (1 at 2.70, 2 at 2.75 and 1 at 2.95 Å) and 6 Al (2 at 2.72, 2 at 2.86 and 2 at 2.93 Å)", "Zn2": "4 Zn (1 at 2.59, 1 at 2.70 and 2 at 2.73 Å) and 8 Al at 2.87 to 3.10 Å", "Zn3 and Zn8": "8 Zn at 2.61 to 3.07 Å and 4 Al at 2.66 to 2.74 Å", "Zn4": "5 Zn at 2.59 to 3.03 Å and 8 Al (4 at 3.00 and 4 at 3.06 Å)", "Zn5 and Zn10": "5 Al at 2.62 to 2.78 Å and 7 Zn at 2.71 to 3.06 Å", "Zn6": "3 Al (2 at 2.60 and 1 at 2.65 Å) and 8 Zn at 2.61 to 3.03 Å", "Zn7 and Zn9": "5 Al at 2.63 to 2.80 Å and 7 Zn at 2.83 to 3.08 Å", "Zn11": "5 Al at 2.72 to 2.88 Å and 5 Zn at 2.73 to 2.88 Å", "Zn12": "4 Al at 2.61 to 2.77 Å and 8 Zn at 2.68 to 3.08 Å", "Al1": "8 Zn at 2.62 to 2.74 Å and 2 Al at 2.68 Å", "Al2": "8 Zn at 2.61 to 3.10 Å and 3 Al (1 at 2.68, 1 at 2.69 and 1 at 2.71 Å)", "Al3, Al4 and Al6": "8 Zn at 2.65 to 3.06 Å and 3 Al at 2.66 to 2.69 Å", "Al5": "9 Zn at 2.60 to 3.00 Å and 2 Al at 2.63 and 2.71 Å"}, "lowest_mixture_of_other_formulas": [{"formula": "Zn", "share_of_atoms": 0.621}, {"formula": "Al", "share_of_atoms": 0.379}], "energy_above_that_mixture_meV_per_atom": 103}, "notes_on_the_results": {"notes": ["The crystal's relaxation moved far from the starting structure.", "No lower state came from starting with parallel spins."]}, "run_times": {"relaxation_and_ground_state": ["The learned potential PET-MAD, first guess at the structure, which DFT may not use (29 atoms): 22 s on 4 vCPUs (AMD EPYC).", "r²SCAN single point, 5 runs (29 atoms): from 9 s (3×3×3 k-mesh, spin-polarised) to 56 s (200 k-points) on 16 vCPUs, summing to 2.6 min.", "r²SCAN relaxation, 2 runs (29 atoms): 49 s (90 k-points, 7 steps) and 2.9 min (200 k-points, 6 steps) on 16 vCPUs (Intel Xeon).", "r²SCAN single point with band energies (29 atoms, 96 k-points, bands at 150 k-points): 90 s on 16 vCPUs (Intel Xeon).", "Together these used 2.1 vCPU-hours."]}}